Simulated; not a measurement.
{"formula": "CdCm6Si2S14", "space_group": "P3", "property": "Bader charges", "method": {"name": "r²SCAN, with Bader's analysis of the density", "program": "our DFT code", "known_error": "In our tests on over 100 crystals, our DFT code's and VASP's mean charges of an element differed by 0.01 e in the median, and by about 0.3 e at most, in perchlorates, where our DFT code's match a calculation with all the electrons."}, "notes": ["Sites are numbered by element in the order of the structure's list, and are given only where an element's atoms differ by 0.05 e or more.", "A Bader charge is not an oxidation state: in a salt it's usually smaller, and in an alloy it also counts how the atoms share the space.", "Our own script averages the atoms' charges, and gives any maximum of the density on a bond between two like atoms of a non-metal or metalloid to those atoms.", "The values leave out spin–orbit coupling.", "The remaining notes are on the crystal's structure and ground state.", "Nearly all the compounds of Cm from which the hull is built are copies of like elements' compounds, so a missing competing phase is likelier than usual.", "The gap in r²SCAN is typically 20 to 30% too narrow, by our tests.", "r²SCAN can choose the wrong magnetic order, or give one to a crystal that really has none."], "values": {"mean_charges_e": {"Cd": 0.92, "Cm": 1.9, "Si": 2.71, "S": -1.27}, "charges_of_unlike_sites_e": {"S1": -1.36, "S2": -1.36, "S3": -1.18, "S4": -1.31, "S5": -1.19, "S6": -1.32}, "mean_basin_volumes_Å3": {"Cd": 15.4, "Cm": 19.3, "Si": 5.4, "S": 26.0}}, "structure": {"cell": {"a": 10.126, "c": 5.695}, "sites": [["Cd", "1a", 0, 0, 0.0039], ["Cm", "3d", 0.1247, 0.358, 0.2444], ["Cm", "3d", 0.3581, 0.2329, 0.7386], ["Si", "1b", "1/3", "2/3", 0.6566], ["Si", "1c", "2/3", "1/3", 0.149], ["S", "1b", "1/3", "2/3", 0.0243], ["S", "1c", "2/3", "1/3", 0.5175], ["S", "3d", 0.0906, 0.2567, 0.7649], ["S", "3d", 0.112, 0.5887, 0.5099], ["S", "3d", 0.2558, 0.1675, 0.2558], ["S", "3d", 0.5232, 0.1117, 0.0045]], "relaxed_in": "r²SCAN", "starting_structure": "a guess, made by putting other elements into another crystal's structure, with its cell estimated from like compounds, by learned potentials and a fit to DFT's volumes"}, "ground_state": {"method": "r²SCAN", "program": "our DFT code", "energy_above_hull_meV_per_atom": 0, "magnetic_order": "ferrimagnetic"}, "notes_on_the_results": {"notes": ["The remaining notes are on the crystal's structure and ground state.", "Its opposed Cm moments are equal, as in an antiferromagnet, and it counts as ferrimagnetic only because no symmetry relates their sites."]}, "run_times": {"this_property": ["Our DFT code, r²SCAN single point with Bader charges (23 atoms, 112 k-points, spin-polarised): 44 s on 16 vCPUs (AMD EPYC)."]}}